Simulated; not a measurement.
{"material": "Pbcn ZnTa₂O₆(010) on C2/c ZnSiO₃(100)", "family": "junctions of semiconductors and insulators", "design": {"substrate": "ZnSiO3", "film": "ZnTa2O6", "fit": 1}, "method": "Our DFT code. r²SCAN+rVV10 with PAW at 480 eV and a dipole correction, on two stoichiometric slabs that meet at one interface, in vacuum. A metal's slab is about 12 Å thick, and another's about 18 to 22 Å, or less in the densest crystals. The learned potential PET-MAD, with D3, thins the strained film, relaxes each slab's far face, and searches the placings of a few stored endings. It moves a magnetic metal, and some other magnets, only as a whole, and those thin as a usual metal does. For up to three pairs of endings, DFT then relaxes up to 6 Å on each side of the interface, with the rest of the film rigid, and the same atoms of each slab alone. The values are those of the pair with the highest work of separation less the cost of its two cuts, which is the potential's less what the bare slabs gain in DFT. Band edges are the unstrained bulk crystals' in HSE06, plus spin–orbit shifts from r²SCAN in VASP where an element is as heavy as Cu (in a magnet, only with Se, Br, Te or I). They are lined up by the atoms' potentials in each slab's middle, and followed to the interface along any field there. Where a metal's carriers enter r²SCAN's own bands, they are read just behind the relaxed atoms. The crystals were relaxed once beforehand in VASP's r²SCAN+rVV10, and PET-MAD ranked their faces.", "check_against_measurements": {"summary": "The valence offsets were compared with published measurements on 103 pairs, whatever face was measured, and the conduction offsets on 40, many of them derived from measured gaps. They were 0.91 and 0.93 eV off (root mean square). Half of the valence offsets were within 0.38 eV, but 19 missed by over 1 eV, and the worst by 3.9 eV. Sorted afterwards, those with a face that is said to be made neutral by a partly filled plane, or with a warning of a field, did no better than predicting no change, and those with a gap of over 6 eV were about 1.2 eV off. The work and the dipole are unchecked. About a fifth of the library was added after this comparison: most of its magnets, ordered alloys and semimetals, every crystal of over 24 atoms, and those with Pr, Nd or a noble gas.", "properties": {"valence offset": {"bar": "missed, with a mean error in a change of 0.92 eV, against a bar of 0.35 and 1.76 for predicting no change", "least_change_taken_as_resolved": "0.95 eV"}, "conduction offset": {"bar": "missed, with a mean error in a change of 0.70 eV, against a bar of 0.35 and 1.42 for predicting no change", "least_change_taken_as_resolved": "0.95 eV"}}}, "no_result": "The band edges of bulk ZnTa₂O₆ couldn't be calculated, so no DFT was run on the interface. The electrons did not reach self-consistency.", "run_times": ["r²SCAN+rVV10 potentials and edges of a bulk crystal in our DFT code, 2 runs (20 to 36 atoms): 7 to 16 s each on 16 vCPUs (AMD EPYC, Intel Xeon).", "HSE06 band edges of a bulk crystal in our DFT code (20 atoms): 13 s on 16 vCPUs (AMD EPYC).", "HSE06 band edges of a bulk crystal in our DFT code (36 atoms): 21 s on 60 vCPUs (AMD EPYC).", "structure search with the learned potential PET-MAD and D3 (188 atoms): 493 s on 16 vCPUs (AMD EPYC)."]}